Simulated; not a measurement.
{"subject": "Diffusion of the N vacancy along the Σ5 (310)[001] symmetric tilt boundary of ZrN (rock salt)", "series": ["Vacancies, alone or with a guest, diffusing along the Σ5 (310)[001] symmetric tilt boundary of ZrN (rock salt), in which the moving element changes", "Diffusion of the N vacancy along grain boundaries of ZrN (rock salt), in which the boundary changes"], "method": "Plane-wave PAW r²SCAN, at a cutoff of 510 eV, with no spin–orbit coupling, zero-point energy, tunnelling or entropy. The periodic cell has 128 sites and one defect, 8.6 Å from its images. Its size is fixed, as are the atoms at its second boundary, 12.3 Å away. The perfect crystal's cell has 128 sites, and meshes that are about as dense. A learned potential proposed the defect's forms and the hops between them, some of several atoms at once, within about 4.5 Å of the boundary. An optimiser of ours then relaxed on r²SCAN's forces the forms that might be lowest, and the forms and saddles of the lowest routes, aiming at 0.03 eV/Å, on 6 k-points and with a Gaussian smearing of 0.25 eV. Those runs had no spin. Hops in which atoms pass from site to site in a ring round the cell were left out. Each relaxed hop was traced from end to end, in steps that move no atom by more than about 1 Å, so a short one may have no points but its ends and its top. No frequencies were calculated. Each energy is a single point on 34 k-points, with a search for lower electronic states, extrapolated from a smearing of 0.15 eV. There the program solves a few k-points and interpolates to the rest, and the search's trials take a coarser mesh. The other methods are such single points on r²SCAN's deciding structures, on 34 k-points, scaled to their own volume of ZrN: PBEsol (480 eV, lengths × 0.9925) and RPBE (480 eV, lengths × 1.0074). Lengths, charges and moments are r²SCAN's. A route is a chain of hops that carries the defect on without end, at least partly along the named direction, and its migration barrier is its highest point over that defect's lowest form. Of the host's atoms only N was sent from site to site, so forms and routes with antisites weren't sought, though any that turned up count. They could raise or lower the barrier. The clean boundary has the crystal's composition, and a strongly bound defect may mean that a real one doesn't. Each migration barrier counts from the lowest state in its own cell, so where the boundary binds the mover it can have a higher one than the crystal and still carry more.", "known_errors": "In random cases without a gap, a second search, twice as hard and on another potential, changed the easiest direction's value by 0.03 eV on average (2% of the mean value), and by over 0.1 eV in 4 of 32, and the other direction's by 0.02 eV on average (1% of the mean value), and by over 0.1 eV in 3 of 32. In tests, mostly of metals' grain boundaries, a new search in a cell of about twice the area changed the easiest direction's value by 0.15 eV on average (8% of the mean value), and by over 0.1 eV in 7 of 12, and the other direction's by 0.13 eV on average (6% of the mean value), and by over 0.1 eV in 3 of 11. One ordered boundary or interface at 0 K isn't a real one, which is more disordered and has many routes.", "lab_check": "Too few measurements could be compared to pass or fail our migration barriers in conducting compounds. The mean error of r²SCAN was 1.56 eV for 3 loosely measured activation energies of guests in films of TiN (205% of their size, with all of ours too high). Such measurements disagree widely, and a film may have open gaps between its grains.", "clean_boundary": {"method": "r²SCAN", "crystal": "rock salt", "sigma": 5, "disorientation_deg": 36.87, "energy_J_m2": 1.948, "excess_volume_A": 0.68, "work_of_separation_J_m2": 2.19, "roomiest_hole_radius_A": 2.25, "roomiest_hole_radius_in_the_bulk_A": 1.99, "repeat_in_coincidence_cells": 1, "found_by": "A search of 2,754 trials on interatomic potentials, ranked by the learned PET-MAD, varied the grains' slide, the boundary's number of atoms and its repeat, at the crystal's composition. r²SCAN relaxed the lowest candidates, and this is the lowest of those that ended soundly, or the simplest that ties with it. Another form lies within 3% of its energy."}, "doubts": ["Some of these results are doubtful; see the notes after them."], "in_the_perfect_crystal": [{"defect": "the N vacancy", "searched": {"PET-MAD": {"starts": 5, "forms": 2, "paths": 26}, "r²SCAN": {"forms": 2, "paths": 3, "further_tops_looked_at": 2}}, "forms": [{"form": "A", "emptiest_N_site_before_it_was_emptied": {"neighbours_A": {"Zr": [2.29, 2.29, 2.29, 2.29, 2.29, 2.29]}, "next_atom_beyond_those_A": 3.24, "Voronoi_volume_A3": 12.1}, "nearest_atom_to_that_site_now_A": 2.33, "over_the_lowest_form_eV": {"r²SCAN": 0.0}}, {"form": "B", "emptiest_N_site_before_it_was_emptied": {"neighbours_A": {"Zr": [2.29, 2.29, 2.29, 2.29, 2.29, 2.29]}, "next_atom_beyond_those_A": 3.24, "Voronoi_volume_A3": 12.1}, "nearest_atom_to_that_site_now_A": 1.83, "host_atoms_well_off_their_sites": 1, "over_the_lowest_form_eV": {"r²SCAN": 3.31}}], "main_hops": [{"hop": 1, "between_forms": ["B", "A"], "atoms_that_move_A": [["N", 1.83]], "N_at_the_top": {"neighbours_A": {"Zr": [1.97, 1.97, 2.11, 2.44], "N": [2.55, 2.55]}, "next_atom_beyond_those_A": 3.17, "Voronoi_volume_A3": 13.0, "Bader_charge_e": -1.72}, "top_over_its_two_ends_eV": {"r²SCAN": [0.2, 3.51]}, "top_over_the_lowest_form_eV": {"r²SCAN": 3.51}}], "lowest_route_in_any_direction": {"hops_in_a_repeat": 2, "repeat_A": 3.24, "highest_hop": 1, "migration_barrier_eV": {"r²SCAN": 3.51, "PBEsol": 3.62, "RPBE": 3.22}}}], "at_the_boundary": [{"defect": "the N vacancy", "searched": {"PET-MAD": {"starts": 30, "forms": 15, "paths": 605}, "r²SCAN": {"forms": 9, "paths": 7, "further_tops_looked_at": 10}}, "forms": [{"form": "A", "emptiest_N_site_before_it_was_emptied": {"height_A": 2.31, "neighbours_A": {"Zr": [2.2, 2.24, 2.26, 2.29, 2.29]}, "next_atom_beyond_those_A": 3.07, "Voronoi_volume_A3": 13.7}, "nearest_atom_to_that_site_now_A": 2.17, "over_the_lowest_form_eV": {"r²SCAN": 0.0}}, {"form": "B", "emptiest_N_site_before_it_was_emptied": {"height_A": 1.34, "neighbours_A": {"Zr": [2.27, 2.3, 2.3, 2.32, 2.37, 2.46]}, "next_atom_beyond_those_A": 3.21, "Voronoi_volume_A3": 13.0}, "nearest_atom_to_that_site_now_A": 2.28, "over_the_lowest_form_eV": {"r²SCAN": 0.11}}, {"form": "C", "emptiest_N_site_before_it_was_emptied": {"height_A": 3.54, "neighbours_A": {"Zr": [2.29, 2.29, 2.32, 2.33, 2.37, 2.58]}, "next_atom_beyond_those_A": 3.11, "Voronoi_volume_A3": 13.0}, "nearest_atom_to_that_site_now_A": 2.34, "over_the_lowest_form_eV": {"r²SCAN": 0.3}}, {"form": "D", "emptiest_N_site_before_it_was_emptied": {"height_A": 0.69, "neighbours_A": {"Zr": [2.21, 2.24, 2.29, 2.29, 2.38]}, "next_atom_beyond_those_A": 3.07, "Voronoi_volume_A3": 14.1}, "nearest_atom_to_that_site_now_A": 2.25, "over_the_lowest_form_eV": {"r²SCAN": 0.39}}, {"form": "E", "emptiest_N_site_before_it_was_emptied": {"height_A": 4.36, "neighbours_A": {"Zr": [2.16, 2.25, 2.29, 2.29, 2.3, 2.33]}, "next_atom_beyond_those_A": 3.15, "Voronoi_volume_A3": 11.7}, "nearest_atom_to_that_site_now_A": 2.22, "over_the_lowest_form_eV": {"r²SCAN": 0.45}}, {"form": "F", "emptiest_N_site_before_it_was_emptied": {"height_A": 2.8, "neighbours_A": {"Zr": [2.25, 2.26, 2.28, 2.29, 2.29, 2.35]}, "next_atom_beyond_those_A": 3.21, "Voronoi_volume_A3": 12.0}, "nearest_atom_to_that_site_now_A": 2.3, "over_the_lowest_form_eV": {"r²SCAN": 0.55}}, {"form": "G", "emptiest_N_site_before_it_was_emptied": {"height_A": 0.69, "neighbours_A": {"Zr": [2.21, 2.24, 2.29, 2.29, 2.38]}, "next_atom_beyond_those_A": 3.07, "Voronoi_volume_A3": 14.1}, "nearest_atom_to_that_site_now_A": 2.3, "host_atoms_well_off_their_sites": 1, "over_the_lowest_form_eV": {"r²SCAN": 1.0}}, {"form": "H", "emptiest_N_site_before_it_was_emptied": {"height_A": 2.8, "neighbours_A": {"Zr": [2.25, 2.26, 2.28, 2.29, 2.29, 2.35]}, "next_atom_beyond_those_A": 3.21, "Voronoi_volume_A3": 12.0}, "nearest_atom_to_that_site_now_A": 2.21, "host_atoms_well_off_their_sites": 1, "over_the_lowest_form_eV": {"r²SCAN": 1.07}}], "main_hops": [{"hop": 1, "between_forms": ["G", "D"], "atoms_that_move_A": [["N", 1.51]], "N_at_the_top": {"height_A": 0.23, "neighbours_A": {"Zr": [2.16, 2.17, 2.36, 2.49, 2.63]}, "next_atom_beyond_those_A": 3.05, "Voronoi_volume_A3": 14.8, "Bader_charge_e": -1.85, "moment_muB": -0.0}, "top_over_its_two_ends_eV": {"r²SCAN": [0.22, 0.82]}, "top_over_the_lowest_form_eV": {"r²SCAN": 1.21}}, {"hop": 2, "between_forms": ["B", "G"], "atoms_that_move_A": [["N", 3.05]], "N_at_the_top": {"height_A": 0.7, "neighbours_A": {"Zr": [2.03, 2.05, 2.2]}, "next_atom_beyond_those_A": 2.56, "Voronoi_volume_A3": 15.1, "Bader_charge_e": -1.74, "moment_muB": -0.01}, "top_over_its_two_ends_eV": {"r²SCAN": [2.0, 1.12]}, "top_over_the_lowest_form_eV": {"r²SCAN": 2.11}}, {"hop": 3, "between_forms": ["A", "B"], "atoms_that_move_A": [["N", 3.16]], "N_at_the_top": {"height_A": 2.08, "neighbours_A": {"Zr": [1.99, 2.05, 2.22]}, "next_atom_beyond_those_A": 2.57, "Voronoi_volume_A3": 15.0, "Bader_charge_e": -1.72, "moment_muB": 0.01}, "top_over_its_two_ends_eV": {"r²SCAN": [2.38, 2.27]}, "top_over_the_lowest_form_eV": {"r²SCAN": 2.38}}, {"hop": 4, "between_forms": ["A", "D"], "atoms_that_move_A": [["N", 3.44]], "N_at_the_top": {"height_A": 1.32, "neighbours_A": {"Zr": [2.13, 2.15, 2.2]}, "next_atom_beyond_those_A": 2.63, "Voronoi_volume_A3": 14.4, "Bader_charge_e": -1.79, "moment_muB": 0.0}, "top_over_its_two_ends_eV": {"r²SCAN": [2.42, 2.03]}, "top_over_the_lowest_form_eV": {"r²SCAN": 2.42}}], "lowest_route_along_[001]": {"hops_in_a_repeat": 4, "repeat_A": {"[001]": 4.59, "[1-30]": 0.0}, "highest_hop": 2, "migration_barrier_eV": {"r²SCAN": 2.11, "PBEsol": 2.32, "RPBE": 1.95}}, "lowest_route_along_[1-30]": {"hops_in_a_repeat": 8, "repeat_A": {"[001]": 0.0, "[1-30]": 7.25}, "highest_hop": 4, "migration_barrier_eV": {"r²SCAN": 2.42, "PBEsol": 2.61, "RPBE": 2.24}}}], "result": {"in the perfect crystal": {"migration_barrier_eV": {"r²SCAN": 3.51, "PBEsol": 3.62, "RPBE": 3.22}}, "along [001]": {"migration_barrier_eV": {"r²SCAN": 2.11, "PBEsol": 2.32, "RPBE": 1.95}}, "along [1-30]": {"migration_barrier_eV": {"r²SCAN": 2.42, "PBEsol": 2.61, "RPBE": 2.24}}, "segregation_energy_eV_negative_if_bound": {"r²SCAN": -0.31, "PBEsol": -0.45, "RPBE": -0.32}, "easiest_top_over_the_lowest_state_in_the_perfect_crystal_eV": {"r²SCAN": 1.81, "PBEsol": 1.87, "RPBE": 1.63}, "easiest_direction_less_the_perfect_crystal_eV": {"r²SCAN": -1.39, "PBEsol": -1.3, "RPBE": -1.27}, "agreement": "The methods agree on the sign. In r²SCAN, PBEsol and RPBE the migration barrier is lower along the boundary. They span 0.12 eV, or 9% of the largest.", "with_the_segregation_energy_counted": {"about": "That difference plus the segregation energy is the change in the activation energy of the flux that this defect carries, while it's dilute and in equilibrium with the perfect crystal. A strongly bound one soon fills its sites, and then gains less. Another defect may carry more.", "easiest_direction_less_the_perfect_crystal_eV": {"r²SCAN": -1.7, "PBEsol": -1.75, "RPBE": -1.59}, "agreement": "The methods agree on the sign. In r²SCAN, PBEsol and RPBE that flux has a lower activation energy along the boundary. They span 0.16 eV, or 9% of the largest."}, "log10_rates": {"about": "The common logarithm of (kT/h) exp(−E/kT), per second, with that migration barrier as E. The prefactor is assumed, and entropies and correlation are left out, so it may be off by a few powers of ten. It's for a defect that is already there.", "at_100_C": {"easiest direction": {"r²SCAN": -15.6, "PBEsol": -18.4, "RPBE": -13.4, "spread": 5.0}, "perfect crystal": {"r²SCAN": -34.5, "PBEsol": -36.0, "RPBE": -30.6, "spread": 5.4}}, "at_400_C": {"easiest direction": {"r²SCAN": -2.7, "PBEsol": -4.2, "RPBE": -1.5, "spread": 2.7}, "perfect crystal": {"r²SCAN": -13.1, "PBEsol": -14.0, "RPBE": -11.0, "spread": 3.0}}}}, "structures": {"of": "the N vacancy, at the boundary, relaxed in r²SCAN", "cell_A": [[4.5859, 7.2509, 0.0], [-4.5859, 7.2509, 0.0], [0.0, 0.0, 24.5682]], "boundary_at_z_A": 12.28, "symbols": "Zr Zr Zr Zr Zr Zr Zr Zr N N N N N N N N Zr Zr Zr Zr Zr Zr Zr Zr Zr Zr Zr Zr Zr Zr Zr Zr Zr Zr Zr Zr Zr Zr Zr Zr Zr Zr Zr Zr Zr Zr Zr Zr Zr Zr Zr Zr Zr Zr Zr Zr Zr Zr Zr Zr Zr Zr Zr Zr Zr Zr Zr Zr Zr Zr Zr Zr N N N N N N N N N N N N N N N N N N N N N N N N N N N N N N N N N N N N N N N N N N N N N N N N N N N N N N N", "lowest_form_A": [[1.15, 7.18, 0.69], [3.44, 4.85, 1.14], [3.44, 1.22, 23.43], [1.15, 3.55, 23.88], [1.15, 14.43, 0.69], [3.44, 12.1, 1.14], [3.44, 8.47, 23.43], [1.15, 10.8, 23.88], [3.44, 7.19, 0.69], [1.15, 4.95, 1.34], [1.15, 1.32, 23.23], [3.44, 3.56, 23.88], [3.44, 14.44, 0.69], [1.15, 12.2, 1.34], [1.15, 8.57, 23.23], [3.44, 10.81, 23.88], [1.15, 2.91, 2.33], [3.44, 0.73, 2.76], [1.14, 5.8, 3.55], [3.45, 3.64, 4.4], [1.14, 1.42, 5.06], [3.44, 6.57, 5.8], [1.15, 4.33, 6.51], [3.42, 2.21, 7.27], [1.14, 7.26, 7.86], [3.45, 5.11, 8.74], [1.14, 2.96, 9.51], [3.59, 0.74, 9.95], [1.14, 5.98, 11.17], [3.42, 3.68, 11.58], [3.42, 0.09, 12.95], [1.15, 2.37, 13.34], [3.43, 4.33, 14.6], [1.15, 6.52, 15.02], [3.44, 1.44, 15.84], [1.15, 3.6, 16.66], [3.44, 5.82, 17.32], [1.15, 0.68, 18.07], [3.44, 2.92, 18.77], [1.15, 5.03, 19.53], [3.44, -0.01, 20.17], [1.15, 2.16, 21.01], [3.44, 4.35, 21.81], [1.14, 6.52, 22.24], [1.15, 10.16, 2.33], [3.44, 7.98, 2.76], [1.15, 13.05, 3.55], [3.43, 10.89, 4.4], [1.14, 8.68, 5.04], [3.44, 13.82, 5.8], [1.14, 11.6, 6.5], [3.46, 9.46, 7.27], [1.15, 14.52, 7.91], [3.42, 12.36, 8.74], [1.14, 10.21, 9.49], [3.29, 7.99, 9.95], [1.14, 13.19, 11.16], [3.46, 10.93, 11.58], [3.46, 7.34, 12.95], [1.15, 9.64, 13.4], [3.45, 11.58, 14.6], [1.15, 13.76, 15.04], [3.44, 8.69, 15.84], [1.15, 10.86, 16.67], [3.44, 13.07, 17.32], [1.15, 7.94, 18.07], [3.44, 10.17, 18.77], [1.15, 12.28, 19.53], [3.44, 7.24, 20.17], [1.15, 9.41, 21.01], [3.44, 11.6, 21.81], [1.15, 13.78, 22.24], [3.44, 2.92, 2.31], [1.15, 0.7, 2.81], [3.44, 5.79, 3.55], [1.14, 3.65, 4.36], [3.44, 1.46, 5.04], [1.15, 6.49, 5.73], [3.44, 4.4, 6.56], [1.14, 2.21, 7.23], [3.44, 7.24, 7.92], [1.14, 5.09, 8.74], [3.44, 2.96, 9.48], [3.44, 5.94, 10.95], [1.15, 3.74, 11.59], [1.15, 0.01, 12.98], [3.44, 2.29, 13.62], [1.15, 4.31, 14.58], [3.44, 6.54, 15.07], [1.15, 1.45, 15.83], [3.44, 3.6, 16.63], [1.15, 5.8, 17.3], [3.44, 0.75, 18.02], [1.15, 2.85, 18.82], [3.44, 5.05, 19.53], [1.15, 0.01, 20.2], [3.44, 2.15, 21.02], [1.15, 4.31, 21.76], [3.44, 6.54, 22.25], [3.44, 10.18, 2.31], [1.15, 7.95, 2.8], [3.44, 13.04, 3.55], [1.14, 10.9, 4.37], [3.44, 8.71, 5.04], [1.14, 13.76, 5.76], [3.44, 11.65, 6.56], [1.15, 9.45, 7.23], [3.44, 14.49, 7.92], [1.14, 12.38, 8.76], [3.44, 10.2, 9.48], [1.14, 7.97, 9.99], [3.43, 13.19, 10.95], [1.14, 10.96, 11.59], [1.15, 7.32, 12.97], [3.44, 9.54, 13.62], [1.15, 11.57, 14.59], [3.44, 13.79, 15.07], [1.15, 8.7, 15.82], [3.44, 10.85, 16.63], [1.15, 13.05, 17.31], [3.44, 8.0, 18.02], [1.15, 10.1, 18.82], [3.44, 12.3, 19.53], [1.15, 7.26, 20.2], [3.44, 9.4, 21.02], [1.15, 11.56, 21.76], [3.44, 13.79, 22.25]], "top_of_the_easiest_route_A": [[1.15, 7.18, 0.69], [3.44, 4.85, 1.14], [3.44, 1.22, 23.43], [1.15, 3.55, 23.88], [1.15, 14.43, 0.69], [3.44, 12.1, 1.14], [3.44, 8.47, 23.43], [1.15, 10.8, 23.88], [3.44, 7.19, 0.69], [1.15, 4.95, 1.34], [1.15, 1.32, 23.23], [3.44, 3.56, 23.88], [3.44, 14.44, 0.69], [1.15, 12.2, 1.34], [1.15, 8.57, 23.23], [3.44, 10.81, 23.88], [1.15, 2.88, 2.31], [3.44, 0.7, 2.76], [1.15, 5.76, 3.55], [3.45, 3.58, 4.39], [1.16, 1.36, 5.02], [3.44, 6.47, 5.78], [1.16, 4.26, 6.49], [3.45, 2.12, 7.23], [1.18, 7.15, 7.9], [3.45, 4.96, 8.63], [1.16, 2.8, 9.53], [3.49, 0.61, 10.0], [1.19, 5.86, 11.16], [3.44, 3.29, 11.6], [3.26, 0.2, 12.98], [1.12, 2.49, 13.55], [3.35, 4.54, 14.53], [1.15, 6.61, 14.93], [3.45, 1.56, 15.81], [1.14, 3.71, 16.72], [3.42, 5.9, 17.34], [1.14, 0.78, 18.08], [3.42, 2.98, 18.78], [1.14, 5.09, 19.55], [3.43, 0.04, 20.18], [1.14, 2.2, 21.01], [3.43, 4.38, 21.81], [1.14, 6.55, 22.23], [1.15, 10.13, 2.31], [3.44, 7.95, 2.76], [1.16, 13.01, 3.55], [3.44, 10.83, 4.38], [1.16, 8.61, 5.02], [3.46, 13.73, 5.77], [1.16, 11.51, 6.5], [3.45, 9.37, 7.24], [1.15, 14.41, 7.9], [3.44, 12.24, 8.73], [1.16, 10.05, 9.54], [3.45, 7.96, 9.94], [1.18, 13.18, 11.08], [3.43, 10.85, 11.6], [3.55, 7.52, 13.02], [1.13, 9.83, 13.58], [3.44, 11.7, 14.64], [1.15, 13.85, 15.11], [3.41, 8.81, 15.85], [1.11, 10.96, 16.67], [3.44, 13.16, 17.33], [1.14, 8.02, 18.05], [3.43, 10.23, 18.79], [1.14, 12.34, 19.54], [3.43, 7.3, 20.19], [1.14, 9.46, 21.01], [3.43, 11.63, 21.82], [1.14, 13.8, 22.24], [3.44, 2.9, 2.3], [1.15, 0.66, 2.8], [3.45, 5.74, 3.52], [1.15, 3.58, 4.35], [3.45, 1.38, 5.02], [1.15, 6.43, 5.74], [3.45, 4.3, 6.52], [1.17, 2.1, 7.24], [3.45, 7.14, 7.91], [1.15, 4.99, 8.71], [3.46, 2.81, 9.41], [1.16, 0.61, 9.96], [1.16, 3.53, 11.58], [1.15, 0.11, 12.99], [3.4, 2.38, 13.66], [1.08, 4.35, 14.68], [3.48, 6.68, 15.2], [1.14, 1.55, 15.88], [3.42, 3.7, 16.61], [1.14, 5.9, 17.3], [3.43, 0.83, 18.02], [1.13, 2.92, 18.85], [3.43, 5.11, 19.54], [1.14, 0.06, 20.21], [3.44, 2.19, 21.03], [1.14, 4.34, 21.78], [3.44, 6.57, 22.26], [3.44, 10.15, 2.3], [1.15, 7.91, 2.8], [3.44, 12.99, 3.53], [1.16, 10.84, 4.36], [3.45, 8.64, 5.03], [1.16, 13.69, 5.74], [3.45, 11.56, 6.54], [1.16, 9.35, 7.24], [3.45, 14.41, 7.91], [1.16, 12.26, 8.74], [3.45, 10.11, 9.48], [1.18, 7.84, 9.98], [3.46, 13.09, 11.0], [1.11, 10.86, 11.59], [2.05, 6.11, 12.98], [3.42, 9.68, 13.65], [1.1, 11.72, 14.6], [3.44, 13.9, 15.09], [1.13, 8.82, 15.87], [3.42, 10.94, 16.66], [1.13, 13.14, 17.34], [3.43, 8.07, 18.03], [1.14, 10.18, 18.84], [3.43, 12.36, 19.54], [1.14, 7.31, 20.2], [3.43, 9.44, 21.02], [1.14, 11.59, 21.77], [3.44, 13.82, 22.26]]}, "notes_on_the_results": {"doubts": ["For the N vacancy, at the boundary: in r²SCAN, the cell without the defect is magnetic, which may be an artefact."]}, "run_times": ["search for forms and paths on the learned potential PET-MAD (127 atoms): 1,616 s on 16 vCPUs (AMD EPYC).", "r²SCAN relaxations of forms, paths and saddles in the DFT code, 24 runs (127 atoms): 248 to 2,944 s each on 8 vCPUs (AMD EPYC, Intel Xeon).", "search for forms and paths on the learned potential PET-MAD, 12 runs (127 atoms): 3 to 1,378 s each on 8 vCPUs (AMD EPYC, Intel Xeon).", "r²SCAN single point, with a search for lower electronic states, in the DFT code, 15 runs (127 atoms): 31 to 165 s each on one H100.", "PBEsol stresses of the perfect crystal, for its lattice, in the DFT code (2 atoms): 11 s on 16 vCPUs (Intel Xeon).", "PBEsol single point, with a search for lower electronic states, in the DFT code, 8 runs (127 to 128 atoms): 19 to 26 s each on one H100.", "RPBE stresses of the perfect crystal, for its lattice, in the DFT code (2 atoms): 7 s on 16 vCPUs (AMD EPYC).", "RPBE single point, with a search for lower electronic states, in the DFT code, 8 runs (127 to 128 atoms): 22 to 41 s each on one H100.", "r²SCAN single point, with a search for lower electronic states, in the DFT code, 2 runs (128 atoms): 346 to 2,246 s each on 16 vCPUs (AMD EPYC)."]}